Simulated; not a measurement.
{"formula": "Cs2SnW3O12", "space_group": "C2", "property": "Bader charges", "method": {"name": "r²SCAN, with Bader's analysis of the density", "program": "our DFT code", "known_error": "In our tests on over 100 crystals, our DFT code's and VASP's mean charges of an element differed by 0.01 e in the median, and by about 0.3 e at most, in perchlorates, where our DFT code's match a calculation with all the electrons."}, "notes": ["Sites are numbered by element in the order of the structure's list, and are given only where an element's atoms differ by 0.05 e or more.", "A Bader charge is not an oxidation state: in a salt it's usually smaller, and in an alloy it also counts how the atoms share the space.", "Our own script averages the atoms' charges, and gives any maximum of the density on a bond between two like atoms of a non-metal or metalloid to those atoms.", "The values leave out spin–orbit coupling.", "The remaining notes are on the crystal's structure and ground state.", "In a wide-gap oxide of Ti, V, Nb, Ta, Mo or W, the gap in r²SCAN is typically 0 to 15% below the measured edge of absorption, by our tests."], "values": {"mean_charges_e": {"Cs": 0.92, "Sn": 2.66, "W": 3.14, "O": -1.16}, "charges_of_unlike_sites_e": {"O1": -1.2, "O2": -1.13, "O3": -1.13, "O4": -1.19, "O5": -1.2, "O6": -1.12}, "mean_basin_volumes_Å3": {"Cs": 36.4, "Sn": 9.7, "W": 8.8, "O": 14.4}}, "structure": {"cell": {"a": 12.555, "b": 7.444, "c": 7.297, "beta": 124.13}, "sites": [["Cs", "4c", 0.1284, 0, 0.3763], ["Sn", "2a", 0, 0.5286, 0], ["W", "2b", 0, 0.4844, 0.5], ["W", "4c", 0.2472, 0.7406, 0.9793], ["O", "4c", 0.0649, 0.5272, 0.3275], ["O", "4c", 0.1227, 0.3275, 0.6896], ["O", "4c", 0.1278, 0.6959, 0.6902], ["O", "4c", 0.1299, 0.3316, 0.0629], ["O", "4c", 0.1326, 0.7226, 0.0663], ["O", "4c", 0.1896, 0.0164, 0.9412]], "relaxed_in": "r²SCAN", "starting_structure": "a guess, made by putting other elements into another crystal's structure, and relaxing or resizing it with learned potentials"}, "ground_state": {"method": "r²SCAN", "program": "our DFT code", "energy_above_hull_meV_per_atom": 0, "magnetic_order": "none"}, "run_times": {"this_property": ["Our DFT code, r²SCAN single point with Bader charges (18 atoms, 5×5×5 k-mesh): 10 s on 16 vCPUs (AMD EPYC)."]}}